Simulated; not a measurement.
{"property": "ideal tensile strength", "host": "Al3Sc", "host_structure": "L1₂", "load": "tension along [1 0 0]", "hydrostatic_pressure_GPa": 4, "series": ["The ideal strength of L1₂ Al3Sc in tension along [1 0 0], by pressure"], "definition": "The crystal is stretched along [1 0 0], which is z, with its atoms and the other five stresses relaxed. The x axis is along [0 1 0]. The pressure, which is negative in tension, is applied first and kept. Strains are from that state, and stresses are beyond it. The ideal strength is the first peak of the true stress against the engineering strain, along a path that keeps the cell's periodicity and the symmetry that the load leaves. It is an upper bound for a crystal with no defects, and real ones usually fail far below it.", "method": "r²SCAN, PBEsol and RPBE each relaxed the crystal and followed its own path, in VASP 6.6.1 (a patched build), in a cell of 4 atoms with 2,662 k-points and Methfessel–Paxton smearing of 0.2 eV. All values are from plane waves to 600 eV and the PAW datasets Al and Sc_sv_GW. Stresses were corrected for the basis's Pulay stress. An optimiser of ours relaxed whatever the load's symmetry leaves free, until what was left should change the stress by about 1% or 0.02 GPa, though a point, even the peak, can be some 6% high where the crystal is about to give way. The highest point was then nudged, within that symmetry, and relaxed again more tightly. A fall of under 2% or 0.12 GPa isn't counted as a peak. The peak is the highest calculated point, so its strain can be off by half a step, and its stress can be about 2% low. The runs had no spin, and at the highest stress a start from parallel moments found no lower state. r²SCAN's path was tested near its highest stress, and further back if it was unstable there. The test took the phonons by finite displacements (Phonopy), at the 8 wavevectors of a supercell of 32 atoms with 108 k-points, and long waves in every direction from the elastic constants under that stress. It misses instabilities at other wavevectors, and any that has healed by that strain. Wavevectors are in the conventional cell's reciprocal vectors. A long wave's stiffness isn't given where a phonon at Γ is imaginary. There is no spin–orbit coupling, zero-point motion or temperature.", "known_errors": "Values of this sort haven't been checked against measurements. In a sample of cases, a finer k-mesh with less smearing moved most peaks by under 1%, but several metals' by up to 7%. Where a curve pauses, the mesh can also decide whether that pause counts as the first peak, and so change the value severalfold. Single points in a second code, our DFT code, on the same structures gave most peak stresses within 2%, and all over 1 GPa within 6%. A metal's first slope is less certain than its peak. ", "peak_stress_GPa": {"r2SCAN": 23.3, "PBEsol": 22.0, "RPBE": 19.9}, "agreement": "The methods span 3.4 GPa, or 16% of their mean size.", "strain_at_the_peak_percent": {"r2SCAN": 30.0, "PBEsol": 30.0, "RPBE": 30.0}, "how_the_path_ends": {"r2SCAN, PBEsol and RPBE": "The stress passes through a smooth peak."}, "earlier_instability": "In r²SCAN the path becomes unstable at about 14.5% strain and 18.5 GPa, which is 80% of its highest stress, by a soft phonon at q = (0.5, 0.5, 0.5). Beyond that the crystal would leave this path. It may fail there, or turn into a less symmetric form that carries more, which wasn't followed.", "unstrained_crystal": {"space_group": "Pm-3m (221)", "conventional_cell_to_which_the_indices_refer": {"r2SCAN": {"a_ang": 4.03}, "PBEsol": {"a_ang": 4.019}, "RPBE": {"a_ang": 4.075}}, "structure_r2SCAN": {"cell_ang": [[0.0, 0.0, 4.03], [4.03, 0.0, 0.0], [0.0, 4.03, 0.0]], "atoms_ang": ["Al 2.015 2.015 0.000", "Al 0.000 2.015 2.015", "Al 2.015 0.000 2.015", "Sc 0.000 0.000 0.000"]}}, "path_r2SCAN": {"columns": ["strain_percent", "stress_GPa", "enthalpy_meV_per_atom", "volume_change_percent", "strain_along_x_percent", "strain_along_y_percent", "the_Al–Al_bond_that_stretches_most_ang"], "rows": ["0.0 | 0.0 | 0.0 | 0.0 | 0.0 | 0.0 | 2.85", "1.0 | 2.11 | 1.1 | 0.7 | -0.2 | -0.2 | 2.861", "2.5 | 5.11 | 6.6 | 1.7 | -0.4 | -0.4 | 2.88", "5.0 | 9.61 | 25.3 | 3.4 | -0.8 | -0.8 | 2.911", "7.5 | 13.3 | 54.0 | 5.1 | -1.1 | -1.1 | 2.943", "10.0 | 16.1 | 90.9 | 6.8 | -1.5 | -1.5 | 2.976", "12.5 | 17.7 | 132.8 | 8.4 | -1.8 | -1.8 | 3.008", "15.0 | 18.8 | 177.4 | 9.9 | -2.3 | -2.3 | 3.041", "17.5 | 19.7 | 224.2 | 11.4 | -2.6 | -2.6 | 3.075", "20.0 | 20.9 | 273.2 | 13.2 | -2.9 | -2.9 | 3.111", "22.5 | 21.9 | 324.7 | 15.2 | -3.0 | -3.0 | 3.148", "25.0 | 22.6 | 378.1 | 16.9 | -3.3 | -3.3 | 3.185", "27.5 | 23.1 | 432.6 | 18.6 | -3.5 | -3.5 | 3.221", "30.0 | 23.3 | 487.6 | 20.4 | -3.8 | -3.8 | 3.259", "32.5 | 23.1 | 542.3 | 22.0 | -4.0 | -4.0 | 3.296", "35.0 | 22.7 | 596.1 | 23.5 | -4.4 | -4.4 | 3.334"]}, "tests_of_stability_r2SCAN": {"columns": ["strain_percent", "lowest_phonon", "stiffness_of_the_softest_long_wave_GPa"], "rows": ["10.0 | 3.50 THz at q = (0.5, 0.5, 0.5) | 26.2", "12.5 | 2.35 THz at q = (0.5, 0.5, 0.5) | 2.0", "15.0 | 1.17i THz at q = (0.5, 0.5, 0.5) | 0.5", "25.0 | 5.11i THz at q = (0.5, 0.5, 0.5) | –"]}, "path_PBEsol_strain_percent_and_stress_GPa": "0.0 0.0; 1.0 2.01; 2.5 4.87; 5.0 9.09; 7.5 12.6; 10.0 15.2; 12.5 16.6; 15.0 17.7; 17.5 18.6; 20.0 19.8; 22.5 20.8; 25.0 21.5; 27.5 21.9; 30.0 22.0; 32.5 21.9; 35.0 21.8; 37.5 21.8; 40.0 21.8; 42.5 21.9; 45.0 21.9; 47.5 21.9; 50.0 21.7; 52.5 21.5", "path_RPBE_strain_percent_and_stress_GPa": "0.0 0.0; 1.0 1.85; 2.5 4.48; 5.0 8.31; 7.5 11.5; 10.0 13.6; 12.5 14.7; 15.0 15.7; 17.5 16.7; 20.0 17.8; 22.5 18.7; 25.0 19.4; 27.5 19.8; 30.0 19.9; 32.5 19.8; 35.0 19.7; 37.5 19.7; 40.0 19.6; 42.5 19.6; 45.0 19.6; 47.5 19.5", "at_the_highest_stress_r2SCAN": {"space_group": "P4/mmm (123)", "stresses_xx_yy_zz_yz_xz_xy_GPa_tension_positive": [0.0, 0.0, 23.3, 0.0, 0.0, 0.0], "bonds_in_the_cell_with_their_lengths_unstrained_and_here_ang": ["8 Al–Al: 2.85 to 3.26", "8 Al–Sc: 2.85 to 3.26", "4 Al–Sc: 2.85 to 2.74", "4 Al–Al: 2.85 to 2.74"], "structure": {"cell_ang": [[0.0, 0.0, 5.239], [3.878, 0.0, 0.0], [0.0, 3.878, 0.0]], "atoms_ang": ["Al 1.939 1.939 0.000", "Al 0.000 1.939 2.619", "Al 1.939 0.000 2.619", "Sc 0.000 0.000 0.000"]}}, "run_times": ["r²SCAN relaxation of the crystal, in VASP, 2 runs (4 atoms): 111 to 341 s each on 16 vCPUs (AMD EPYC, Intel Xeon).", "r²SCAN relaxations along the path, in VASP (4 atoms): 1,147 s on 16 vCPUs (Intel Xeon).", "r²SCAN single point at the peak, and a trial of moments, in VASP (4 atoms): 275 s on 16 vCPUs (AMD EPYC).", "r²SCAN phonons and stiffness of the unstrained crystal, in VASP (32 atoms): 1,133 s on 32 vCPUs (AMD EPYC).", "r²SCAN phonons and stiffness of the strained crystal, in VASP, 4 runs (32 atoms): 1,644 to 2,550 s each on 32 vCPUs (AMD EPYC, Intel Xeon).", "PBEsol relaxation of the crystal, in VASP (4 atoms): 46 s on 16 vCPUs (AMD EPYC).", "PBEsol relaxations along the path, in VASP (4 atoms): 518 s on 16 vCPUs (AMD EPYC).", "RPBE relaxation of the crystal, in VASP (4 atoms): 44 s on 16 vCPUs (AMD EPYC).", "RPBE relaxations along the path, in VASP (4 atoms): 567 s on 16 vCPUs (AMD EPYC)."]}